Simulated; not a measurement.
{"material": "P6₃/mmc Er(0001) on Fm-3m ScN(100)", "family": "metals on semiconductors and insulators", "design": {"substrate": "ScN", "film": "Er", "fit": 1}, "method": "One abrupt interface between two stoichiometric slabs in vacuum, at 0 K, with the film strained to the substrate. Indices are on the axes of each space group's standard setting. Each crystal was relaxed beforehand in r²SCAN+rVV10 in VASP. The learned potential PET-MAD ranked its faces and endings, and with D3 chose the arrangement, and but for magnetic metals and some other magnets set the film's thinning and inner displacements and each slab's far face, which DFT holds as they are. r²SCAN+rVV10 in our DFT code (PAW, 480 eV, dipole correction) relaxed up to 6 Å on each side of the interface, and the same atoms of each slab alone, for up to three pairs of endings. The values are those of the pair with the highest work of separation less the cost of its two cuts, which is the potential's less what the bare slabs gain in DFT. Band edges are those of the unstrained bulk crystals in HSE06, plus any spin–orbit shift from r²SCAN in VASP, lined up by the atoms' potentials in each slab's middle, and followed to the interface along any field there.", "check_against_measurements": {"summary": "The barriers were compared with published measurements on 249 pairs, whatever face was measured and with a pair's two barriers related by its measured gap, and were 0.45 eV off for electrons and 0.53 for holes (root mean square), with the largest misses on wide gaps. Their differences between two substrates under one metal beat predicting none, though for electrons only narrowly without the gaps of over 5 eV, but those between two metals on one substrate didn't: they were 0.44 eV off against 0.38, though 70% of those measured at 0.2 eV or more had the right sign. The works were compared with those of 62 pairs, mostly from liquid drops on ceramics or glass and then raised by 28% (the median by which the solid metals' calculated surface energies exceed their liquids' measured surface tensions), and were 0.76 J/m² too high on average, most of all on nitrides, SiC and diamond, and their differences were worse than predicting none (1.04 against 0.54 J/m²). The dipole is unchecked. Where two metals' barriers were calculated to differ by 0.65 eV or more, the measured difference was typically a third of that, so a ranking of metals is the calculation's, and may not hold in real contacts. The 25 electron barriers that were calculated at 0.6 eV or less, with 1.5 eV or more for holes, were 0.5 eV too low on average. About a fifth of the library was added after this comparison: most of its magnets, ordered alloys and semimetals, every crystal of over 24 atoms, and those with Pr, Nd or a noble gas. Eleven electron barriers with those metals, seven of them Cr's, were then 0.77 eV off, or 0.43 without Cr on BN, which was 2.2 eV too low. Three more were stopped unfinished.", "properties": {"electron barrier": {"bar": "missed, with an error in a change of substrate of 0.63 eV, against a bar of 0.40 and 1.31 for predicting no change", "least_change_taken_as_resolved": "0.65 eV"}, "hole barrier": {"bar": "missed, with an error in a change of substrate of 0.80 eV, against a bar of 0.40 and 1.71 for predicting no change", "least_change_taken_as_resolved": "0.8 eV"}}, "failed": {"a barrier's change between two metals on one substrate": "an error of 0.44 eV, against a bar of 0.40 and 0.38 for predicting no change", "work of separation": "an error in a change of 1.04 J/m², against a bar of 0.45 and 0.54 for predicting no change"}}, "known_limit": "Against measurements of liquid metals on crystals with a gap, this method's works of separation did worse than predicting no change. They are those of ideal, clean faces, and can be many times the measured ones, above all on diamond, SiC and nitrides. Where our DFT code holds a lanthanide's 4f shell in the core, it uses pslibrary's PAW files with an added f projector. That projector was set by agreement with VASP, so a repeat in VASP isn't wholly independent. Our DFT code often warns that a k-mesh, which is shifted off Γ, lacks the crystal's symmetry. For 107 bulk crystals with that warning, the HSE06 gaps were within 0.1 eV of VASP's. Its effect on the slabs is untested.", "warnings": ["The 4f electrons of Er are held in the core, as for a trivalent atom, by pslibrary's PAW files with an added f projector that was set by agreement with VASP.", "Nothing tests how far the two crystals would react in time, or whether this interface could be grown. Other faces, endings or oxygen contents can give very different values."], "caution": "Some of these results are doubtful; see the notes after them.", "substrate": {"formula": "ScN", "space_group": "Fm-3m", "lattice_lengths_A": [4.503, 4.503, 4.503], "face": "(100)", "cells_in_the_ending": 1, "outer_planes_before_relaxing": "ScN, ScN at 2.3 Å", "on_the_relaxed_bare_face": "each element's outermost atom lies at a depth of 0.0 Å for N and 0.0 Å for Sc", "hse06_gap_eV": 0.92, "r2scan_rvv10_gap_without_spin_orbit_coupling_eV": 0.32, "spin_orbit_coupling_included": false, "bare_ionisation_energy_eV": 4.22, "bare_electron_affinity_eV": 3.29}, "film": {"formula": "Er", "space_group": "P6_3/mmc", "lattice_lengths_A": [3.568, 3.568, 5.516], "face": "(0001)", "cells_in_the_ending": 1, "outer_planes_before_relaxing": "Er, Er at 2.8 Å", "note": "The lattice lengths are the unstrained crystal's, and the bare levels the strained film's.", "bare_work_function_eV": 3.29}, "fit": "7 cells of Er(0001) on 8 of ScN(100), with [1-100] along [011], in 81.1 Å² and 195 atoms; the film is strained by +3.0% and +2.0% in the plane and −1.7% along its normal", "values": {"electron_barrier_eV": -0.18, "hole_barrier_eV": 1.1, "work_of_separation_J_per_m2": 1.98, "shortest_distance_across_A": 2.3, "interface_dipole_eV": 0.18}, "standard_errors": {"electron_barrier_eV": 0.2, "hole_barrier_eV": 0.2, "interface_dipole_eV": 0.2}, "definitions": {"electron_barrier_eV": "The substrate's conduction edge less the Fermi level.", "hole_barrier_eV": "The Fermi level less the substrate's valence edge.", "work_of_separation_J_per_m2": "The energy to part the interface into two relaxed slabs, with the film still strained.", "shortest_distance_across_A": "The shortest distance between an atom of the substrate and one of the film.", "interface_dipole_eV": "How far joining raises the film's levels against the substrate's, from where a common vacuum level puts them.", "standard_errors": "Rough allowances for tied endings, a field in a slab, charge in r²SCAN's bands or a semimetal's gap on the k-mesh. They aren't statistical, and leave out the method's own error."}, "search": ["the learned potential PET-MAD, with D3's dispersion, relaxed 32 placings, and has a work of separation of 1.91 J/m² for this one", "ScN ends, before relaxing and in one cell of its face, in ScN, ScN at 2.3 Å", "Er ends, before relaxing and in one cell of its face, in Er, Er at 2.8 Å", "the potential has no spin, and was given Y in place of Er"], "other_endings": [], "bonding": "shortest distance across 2.30 Å (Er–N, the film's atom first); contacts within 1.17 times their covalent radii and 0.7 Å of both atoms' shortest: Er–N 9.9 per nm² at 2.30–2.88 Å, Er–Sc 2.5 per nm² at 3.04–3.07 Å", "structure": {"cell_A": [[-6.369, 0.0, 0.0], [-3.184, -12.738, 0.0], [0.0, 0.0, 48.0]], "symbols": "Sc N Sc N Sc N Sc N Sc N Sc N Sc N Sc N Sc N Sc N Sc N Sc N Sc N Sc N Sc N Sc N Sc N Sc N Sc N Sc N Sc N Sc N Sc N Sc N Sc N Sc N Sc N Sc N Sc N Sc N Sc N Sc N Sc N Sc N Sc N Sc N Sc N Sc N Sc N Sc N Sc N Sc N Sc N Sc N Sc N Sc N Sc N Sc N Sc N Sc N Sc N Sc N Sc N Sc N Sc N Sc N Sc N Sc N Sc N Sc N Sc N Sc N Sc N Sc N Sc N Sc N Sc N Sc N Sc N Sc N Sc N Sc N Sc N Sc N Sc N Sc N Sc N Sc N Sc N Sc N Er Er Er Er Er Er Er Er Er Er Er Er Er Er Er Er Er Er Er Er Er Er Er Er Er Er Er Er Er Er Er Er Er Er Er", "substrate_atoms": 160, "positions_from_the_learned_potential_A": [[-4.78, -7.96, 7.12], [-6.37, -9.55, 7.09], [-6.37, -9.55, 9.29], [-4.78, -7.96, 9.27], [-4.78, -7.96, 11.51], [-6.37, -9.55, 11.51], [-6.37, -9.55, 13.76], [-4.78, -7.96, 13.76], [-4.78, -7.96, 16.01], [-6.37, -9.55, 16.01], [-6.37, -9.55, 18.26], [-4.78, -7.96, 18.26], [-4.78, -7.96, 20.52], [-6.37, -9.55, 20.52], [-6.37, -9.56, 22.71], [-4.78, -7.96, 22.75], [-4.78, -7.96, 24.91], [-6.37, -9.55, 24.98], [-6.36, -9.54, 27.1], [-4.78, -7.98, 27.27], [-4.78, -4.78, 7.12], [-6.37, -6.37, 7.09], [-6.37, -6.37, 9.29], [-4.78, -4.78, 9.27], [-4.78, -4.78, 11.51], [-6.37, -6.37, 11.51], [-6.37, -6.37, 13.76], [-4.78, -4.78, 13.76], [-4.78, -4.78, 16.01], [-6.37, -6.37, 16.01], [-6.37, -6.37, 18.26], [-4.78, -4.78, 18.26], [-4.78, -4.78, 20.52], [-6.37, -6.37, 20.52], [-6.37, -6.37, 22.71], [-4.78, -4.77, 22.75], [-4.78, -4.77, 24.91], [-6.36, -6.37, 24.96], [-6.36, -6.37, 27.08], [-4.78, -4.76, 27.27], [-4.78, -1.59, 7.12], [-6.37, -3.19, 7.09], [-6.37, -3.18, 9.29], [-4.78, -1.59, 9.27], [-4.78, -1.59, 11.51], [-6.37, -3.18, 11.51], [-6.37, -3.18, 13.76], [-4.78, -1.59, 13.76], [-4.78, -1.59, 16.01], [-6.37, -3.18, 16.01], [-6.37, -3.18, 18.26], [-4.78, -1.59, 18.26], [-4.78, -1.59, 20.52], [-6.37, -3.18, 20.52], [-6.37, -3.18, 22.71], [-4.78, -1.59, 22.76], [-4.77, -1.59, 24.94], [-6.36, -3.18, 24.98], [-6.36, -3.2, 27.1], [-4.78, -1.55, 27.29], [-7.96, -7.96, 7.12], [-3.18, -9.55, 7.09], [-3.18, -9.55, 9.29], [-7.96, -7.96, 9.27], [-7.96, -7.96, 11.51], [-3.18, -9.55, 11.51], [-3.18, -9.55, 13.76], [-7.96, -7.96, 13.76], [-7.96, -7.96, 16.01], [-3.18, -9.55, 16.01], [-3.18, -9.55, 18.26], [-7.96, -7.96, 18.26], [-7.96, -7.96, 20.52], [-3.18, -9.55, 20.52], [-3.18, -9.56, 22.71], [-7.96, -7.96, 22.75], [-7.96, -7.96, 24.92], [-3.19, -9.55, 24.98], [-3.19, -9.53, 27.1], [-7.96, -7.92, 27.26], [-1.59, -4.78, 7.12], [-3.18, -6.37, 7.09], [-3.18, -6.37, 9.29], [-1.59, -4.78, 9.27], [-1.59, -4.78, 11.51], [-3.18, -6.37, 11.51], [-3.18, -6.37, 13.76], [-1.59, -4.78, 13.76], [-1.59, -4.78, 16.01], [-3.18, -6.37, 16.01], [-3.18, -6.37, 18.26], [-1.59, -4.78, 18.26], [-1.59, -4.78, 20.52], [-3.18, -6.37, 20.52], [-3.18, -6.37, 22.71], [-1.59, -4.77, 22.75], [-1.59, -4.78, 24.92], [-3.19, -6.37, 24.96], [-3.2, -6.37, 27.08], [-1.59, -4.81, 27.27], [-1.59, -1.59, 7.12], [-3.18, -3.19, 7.09], [-3.18, -3.18, 9.29], [-1.59, -1.59, 9.27], [-1.59, -1.59, 11.51], [-3.18, -3.18, 11.51], [-3.18, -3.18, 13.76], [-1.59, -1.59, 13.76], [-1.59, -1.59, 16.01], [-3.18, -3.18, 16.01], [-3.18, -3.18, 18.26], [-1.59, -1.59, 18.26], [-1.59, -1.59, 20.52], [-3.18, -3.18, 20.52], [-3.18, -3.18, 22.71], [-1.59, -1.59, 22.76], [-1.59, -1.6, 24.94], [-3.19, -3.19, 24.98], [-3.19, -3.21, 27.1], [-1.59, -1.65, 27.3], [-4.78, -11.15, 7.12], [-3.18, -0.0, 7.09], [-6.37, -12.74, 9.29], [-4.78, -11.15, 9.27], [-4.78, -11.15, 11.51], [-6.37, -12.74, 11.51], [-6.37, -12.74, 13.76], [-4.78, -11.15, 13.76], [-4.78, -11.15, 16.01], [-6.37, -12.74, 16.01], [-6.37, -12.74, 18.26], [-4.78, -11.15, 18.26], [-4.78, -11.15, 20.52], [-6.37, -12.74, 20.52], [-3.18, -0.0, 22.72], [-4.78, -11.15, 22.76], [-4.77, -11.15, 24.94], [-3.18, -0.0, 24.99], [-3.18, -0.01, 27.12], [-4.78, -11.18, 27.29], [-7.96, -11.15, 7.12], [-6.37, -0.0, 7.09], [-9.55, -12.74, 9.29], [-7.96, -11.15, 9.27], [-7.96, -11.15, 11.51], [0.0, 0.0, 11.51], [-3.18, -12.74, 13.76], [-7.96, -11.15, 13.76], [-7.96, -11.15, 16.01], [-3.18, -12.74, 16.01], [-9.55, -12.74, 18.26], [-7.96, -11.15, 18.26], [-7.96, -11.15, 20.52], [-9.55, -12.74, 20.52], [-6.37, -0.0, 22.72], [-7.96, -11.15, 22.76], [-7.96, -11.14, 24.94], [-9.55, -12.74, 25.0], [-9.55, -12.73, 27.12], [-7.96, -11.08, 27.3], [-7.99, -10.02, 40.91], [-2.7, -8.19, 38.19], [-8.0, -10.0, 35.36], [-2.7, -8.21, 32.48], [-7.97, -10.36, 29.7], [-4.81, -11.83, 40.91], [-5.88, -10.0, 38.19], [-4.81, -11.82, 35.36], [-5.89, -9.95, 32.54], [-4.8, -11.53, 29.68], [-1.62, -2.74, 40.91], [-2.7, -0.91, 38.19], [-1.63, -2.72, 35.36], [-2.71, -0.84, 32.53], [-1.61, -2.41, 29.7], [-4.81, -0.92, 40.91], [-9.06, -11.82, 38.19], [-4.81, -0.9, 35.36], [-9.07, -11.89, 32.52], [-4.79, -1.23, 29.68], [-1.62, -6.38, 40.91], [-2.7, -4.55, 38.19], [-1.63, -6.36, 35.36], [-2.7, -4.52, 32.48], [-1.62, -6.38, 29.76], [-4.81, -4.56, 40.91], [-5.88, -2.73, 38.19], [-4.81, -4.54, 35.36], [-5.88, -2.78, 32.54], [-4.83, -4.68, 29.65], [-4.81, -8.2, 40.91], [-5.88, -6.37, 38.19], [-4.81, -8.18, 35.36], [-5.88, -6.36, 32.55], [-4.83, -8.07, 29.65]], "relaxed_positions_A": [[-4.78, -7.96, 7.12], [-6.37, -9.55, 7.09], [-6.37, -9.55, 9.29], [-4.78, -7.96, 9.27], [-4.78, -7.96, 11.51], [-6.37, -9.55, 11.51], [-6.37, -9.55, 13.76], [-4.78, -7.96, 13.76], [-4.78, -7.96, 16.01], [-6.37, -9.55, 16.01], [-6.37, -9.55, 18.26], [-4.78, -7.96, 18.26], [-4.78, -7.96, 20.52], [-6.37, -9.55, 20.52], [-6.37, -9.56, 22.73], [-4.77, -7.97, 22.77], [-4.77, -7.96, 24.94], [-6.36, -9.56, 25.03], [-6.36, -9.53, 27.14], [-4.78, -7.97, 27.32], [-4.78, -4.78, 7.12], [-6.37, -6.37, 7.09], [-6.37, -6.37, 9.29], [-4.78, -4.78, 9.27], [-4.78, -4.78, 11.51], [-6.37, -6.37, 11.51], [-6.37, -6.37, 13.76], [-4.78, -4.78, 13.76], [-4.78, -4.78, 16.01], [-6.37, -6.37, 16.01], [-6.37, -6.37, 18.26], [-4.78, -4.78, 18.26], [-4.78, -4.78, 20.52], [-6.37, -6.37, 20.52], [-6.37, -6.37, 22.72], [-4.77, -4.77, 22.77], [-4.78, -4.77, 24.93], [-6.36, -6.37, 25.0], [-6.37, -6.37, 27.11], [-4.78, -4.77, 27.32], [-4.78, -1.59, 7.12], [-6.37, -3.19, 7.09], [-6.37, -3.18, 9.29], [-4.78, -1.59, 9.27], [-4.78, -1.59, 11.51], [-6.37, -3.18, 11.51], [-6.37, -3.18, 13.76], [-4.78, -1.59, 13.76], [-4.78, -1.59, 16.01], [-6.37, -3.18, 16.01], [-6.37, -3.18, 18.26], [-4.78, -1.59, 18.26], [-4.78, -1.59, 20.52], [-6.37, -3.18, 20.52], [-6.37, -3.18, 22.73], [-4.77, -1.59, 22.78], [-4.77, -1.59, 24.97], [-6.36, -3.18, 25.03], [-6.36, -3.21, 27.14], [-4.77, -1.57, 27.37], [-7.96, -7.96, 7.12], [-3.18, -9.55, 7.09], [-3.18, -9.55, 9.29], [-7.96, -7.96, 9.27], [-7.96, -7.96, 11.51], [-3.18, -9.55, 11.51], [-3.18, -9.55, 13.76], [-7.96, -7.96, 13.76], [-7.96, -7.96, 16.01], [-3.18, -9.55, 16.01], [-3.18, -9.55, 18.26], [-7.96, -7.96, 18.26], [-7.96, -7.96, 20.52], [-3.18, -9.55, 20.52], [-3.18, -9.56, 22.73], [-7.96, -7.96, 22.77], [-7.96, -7.96, 24.94], [-3.18, -9.55, 25.03], [-3.18, -9.51, 27.15], [-7.95, -7.92, 27.31], [-1.59, -4.78, 7.12], [-3.18, -6.37, 7.09], [-3.18, -6.37, 9.29], [-1.59, -4.78, 9.27], [-1.59, -4.78, 11.51], [-3.18, -6.37, 11.51], [-3.18, -6.37, 13.76], [-1.59, -4.78, 13.76], [-1.59, -4.78, 16.01], [-3.18, -6.37, 16.01], [-3.18, -6.37, 18.26], [-1.59, -4.78, 18.26], [-1.59, -4.78, 20.52], [-3.18, -6.37, 20.52], [-3.18, -6.37, 22.72], [-1.59, -4.77, 22.77], [-1.59, -4.78, 24.94], [-3.19, -6.37, 25.0], [-3.19, -6.37, 27.1], [-1.58, -4.81, 27.31], [-1.59, -1.59, 7.12], [-3.18, -3.19, 7.09], [-3.18, -3.18, 9.29], [-1.59, -1.59, 9.27], [-1.59, -1.59, 11.51], [-3.18, -3.18, 11.51], [-3.18, -3.18, 13.76], [-1.59, -1.59, 13.76], [-1.59, -1.59, 16.01], [-3.18, -3.18, 16.01], [-3.18, -3.18, 18.26], [-1.59, -1.59, 18.26], [-1.59, -1.59, 20.52], [-3.18, -3.18, 20.52], [-3.18, -3.18, 22.73], [-1.59, -1.59, 22.78], [-1.59, -1.59, 24.96], [-3.18, -3.18, 25.03], [-3.18, -3.23, 27.15], [-1.58, -1.64, 27.41], [-4.78, -11.15, 7.12], [-3.18, -0.0, 7.09], [-6.37, -12.74, 9.29], [-4.78, -11.15, 9.27], [-4.78, -11.15, 11.51], [-6.37, -12.74, 11.51], [-6.37, -12.74, 13.76], [-4.78, -11.15, 13.76], [-4.78, -11.15, 16.01], [-6.37, -12.74, 16.01], [-6.37, -12.74, 18.26], [-4.78, -11.15, 18.26], [-4.78, -11.15, 20.52], [-6.37, -12.74, 20.52], [-3.18, 0.0, 22.74], [-4.77, -11.15, 22.78], [-4.77, -11.15, 24.97], [-3.18, -0.0, 25.05], [-3.17, -0.01, 27.18], [-4.77, -11.17, 27.38], [-7.96, -11.15, 7.12], [-6.37, -0.0, 7.09], [-9.55, -12.74, 9.29], [-7.96, -11.15, 9.27], [-7.96, -11.15, 11.51], [0.0, 0.0, 11.51], [-3.18, -12.74, 13.76], [-7.96, -11.15, 13.76], [-7.96, -11.15, 16.01], [-3.18, -12.74, 16.01], [-9.55, -12.74, 18.26], [-7.96, -11.15, 18.26], [-7.96, -11.15, 20.52], [-9.55, -12.74, 20.52], [-6.37, 0.0, 22.74], [-7.96, -11.15, 22.79], [-7.96, -11.14, 24.96], [-9.55, -12.74, 25.05], [-9.54, -12.73, 27.18], [-7.95, -11.09, 27.41], [-8.08, -10.03, 40.72], [-2.78, -8.2, 38.0], [-8.08, -10.01, 35.17], [-2.81, -8.23, 32.41], [-7.97, -10.38, 29.69], [-4.89, -11.85, 40.72], [-5.97, -10.02, 38.0], [-4.9, -11.83, 35.17], [-6.01, -9.96, 32.46], [-4.78, -11.53, 29.68], [-1.71, -2.75, 40.72], [-2.78, -0.92, 38.0], [-1.71, -2.74, 35.17], [-2.84, -0.83, 32.45], [-1.6, -2.38, 29.69], [-4.89, -0.93, 40.72], [-9.15, -11.84, 38.0], [-4.9, -0.92, 35.17], [-9.21, -11.92, 32.45], [-4.78, -1.22, 29.68], [-1.71, -6.39, 40.72], [-2.78, -4.56, 38.0], [-1.71, -6.38, 35.17], [-2.81, -4.52, 32.41], [-1.63, -6.39, 29.71], [-4.89, -4.57, 40.72], [-5.97, -2.74, 38.0], [-4.9, -4.56, 35.17], [-6.01, -2.79, 32.46], [-4.83, -4.68, 29.62], [-4.89, -8.21, 40.72], [-5.97, -6.38, 38.0], [-4.9, -8.19, 35.17], [-6.0, -6.38, 32.46], [-4.83, -8.06, 29.62]], "largest_force_eV_per_A": 0.03}, "notes_on_the_results": {"warnings": ["The Fermi level has reached r²SCAN's own conduction band, whose carriers hold it back, so the barriers are less sure. The edges are read just behind the relaxed atoms.", "A negative barrier's size isn't reliable, since the edges were corrected after the charge had settled, and the k-mesh misses the band's extremum. It means that there is little or no barrier, and that the other is about the gap."]}, "run_times": ["structure search with the learned potential PET-MAD and D3 (195 atoms): 224 s on 16 vCPUs (AMD EPYC).", "r²SCAN+rVV10 potentials and edges of a bulk crystal in our DFT code (2 atoms): 3 s on 16 vCPUs (AMD EPYC).", "HSE06 band edges of a bulk crystal in our DFT code (2 atoms): 4 s on 16 vCPUs (AMD EPYC).", "r²SCAN+rVV10 relaxation of a slab in our DFT code, 3 runs (35 to 195 atoms): 66 to 954 s each on 16 vCPUs (AMD EPYC, Intel Xeon).", "r²SCAN+rVV10 single point of a slab in our DFT code (195 atoms): 591 s on 60 vCPUs (Intel Xeon).", "r²SCAN+rVV10 single point of a slab in our DFT code, 2 runs (35 to 160 atoms): 102 to 289 s each on 16 vCPUs (AMD EPYC)."]}